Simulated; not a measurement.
{"formula": "AcWN3", "space_group": "R3c", "property": "effective masses", "method": {"name": "r²SCAN without spin–orbit coupling or phonons, as the bare bands' conductivity masses, averaged over each edge's carriers at 300 K", "program": "The DFT code and BoltzTraP2 26.3.1", "known_error": "In our tests against HSE06 with spin–orbit coupling, r²SCAN's mean masses were 8% off for the electrons of 12 semiconductors and 13% off for the holes of nine, which were mostly too light."}, "notes": ["A carrier's mass is the harmonic mean over directions.", "The distance to the next band is the least at one k-point, among the states within 0.1 eV of the edge.", "Spin–orbit coupling on its heavy atoms can change the masses markedly.", "Coordinates of k are in the reciprocal axes of the conventional cell.", "The remaining notes are on the crystal's structure and ground state.", "The gap in r²SCAN is typically 20 to 30% too narrow, by our tests.", "With spin–orbit coupling a gap in r²SCAN is usually too narrow, so it needn't be nearer the real one than the gap without."], "caution": "The crystal's structure or ground state is in some doubt; see the notes after the results.", "values": {"electron_mass_mₑ": 0.76, "electron_density_of_states_mass_mₑ": 2.5, "effective_density_of_conduction_states_at_300_K_per_cm3": 9.9e+19, "conduction_bottom_at": "near k = (0, 0.17, 0.14)", "distance_to_the_next_conduction_band_eV": 0.16, "hole_mass_mₑ": 1.1, "hole_masses_by_direction_mₑ": {"in the ab plane": 1.1, "along c": 1.2}, "hole_density_of_states_mass_mₑ": 2.2, "effective_density_of_valence_states_at_300_K_per_cm3": 8.4e+19, "valence_top_at": "Γ", "distance_to_the_next_valence_band_eV": 0.12}, "structure": {"cell": {"a": 5.755, "c": 14.215}, "sites": [["Ac", "6a", 0, 0, 0], ["W", "6a", 0, 0, 0.2453], ["N", "18b", -0.0008, 0.4827, 0.0171]], "relaxed_in": "r²SCAN", "starting_structure": "a guess, made by putting other elements into another crystal's structure, and relaxing or resizing it with learned potentials"}, "ground_state": {"method": "r²SCAN", "program": "dft", "energy_above_hull_meV_per_atom": 0, "magnetic_order": "none"}, "notes_on_the_results": {"notes": ["The remaining notes are on the crystal's structure and ground state.", "Learned potentials relaxed some other structures of this formula and put them higher, and DFT didn't calculate them, so one may still be lower."]}, "run_times": {"this_property": ["r²SCAN single point with band energies, 2 runs (10 atoms, 4×4×4 k-mesh): 9 s (bands at 1 k-point) and 16 s (bands at 44 k-points) on 4 vCPUs (AMD EPYC).", "r²SCAN single point with band energies, 5 runs (10 atoms, 4×4×4 k-mesh): from 16 s (bands at 264 k-points) to 25 s (bands at 245 k-points) on 16 vCPUs, summing to 91 s.", "BoltzTraP2, band interpolation and Boltzmann transport (10 atoms, 5 bands, 774 irreducible k-points): 35 s on 4 vCPUs (AMD EPYC).", "Together these used 28 vCPU-minutes."]}}